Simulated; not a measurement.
{"material": "amorphous Si₇₉Ta₁₆Sc₅ oxide", "family": "silicate, aluminate and oxynitride glasses", "design": {"Al": 0, "Mg": 0, "Sr": 0, "La": 0, "Y": 0, "Sc": 5, "Ta": 16, "Ti": 0, "nitrogen": 0}, "nominal_atomic_percent": {"Si": 25.86, "Ta": 5.24, "Sc": 1.64, "O": 67.27}, "method": "One small cell of this glass, which a learned potential quenched from the melt. r²SCAN in the DFT code relaxed the atoms without spin, in a cell whose volume the potential had set, and HSE06 was run on the result. A gap lies between a cell's highest filled and lowest empty levels at Γ, so tail and defect states count. The formation energy is from the elements' crystals and O₂ and N₂ molecules, with no correction. The quench is many orders of magnitude faster than any real melt's, and the glass has no hydrogen or pores, so a deposited film may be denser or lighter. This composition may crystallise or unmix when it is really melted.", "check_against_measurements": "None of these values has been checked against measurements.", "atoms_in_the_cell": {"O": 55, "Sc": 2, "Si": 21, "Ta": 4}, "shows_crystalline_order": false, "formation_energy_ev_per_atom": -2.959, "r2scan_gap_ev": 4.866, "hse06_gap_ev": 6.058, "relaxation": {"converged": true, "steps": 13, "energy_change_ev": -0.366, "largest_force_left_ev_per_angstrom": 0.039}, "structure_from_the_learned_potential": {"cubic_cell_side_angstrom": 10.774, "positions_angstrom": {"O": [[5.57, 10.335, 6.167], [10.76, 8.176, 9.86], [3.242, 1.619, 8.165], [8.364, 4.094, 0.164], [4.821, 2.045, 6.058], [1.534, 10.293, 8.486], [1.411, 5.012, 5.463], [6.539, 1.298, 4.336], [6.346, 10.284, 9.51], [4.12, 6.739, 5.309], [5.482, 7.716, 8.254], [9.781, 8.906, 4.749], [1.309, 7.305, 3.888], [9.941, 5.295, 9.162], [0.822, 3.803, 7.756], [0.092, 7.339, 1.859], [5.916, 5.347, 6.66], [2.112, 2.724, 1.513], [8.297, 7.594, 2.713], [2.602, 0.071, 6.101], [9.009, 1.562, 0.805], [1.111, 7.743, 7.012], [8.942, 0.42, 3.69], [8.429, 9.672, 0.507], [7.782, 9.525, 7.372], [6.456, 1.867, 10.593], [4.387, 1.504, 1.55], [5.585, 7.806, 2.516], [2.821, 1.154, 3.641], [9.6, 5.889, 4.7], [0.642, 0.147, 4.378], [10.519, 3.701, 1.528], [7.38, 4.94, 8.678], [4.886, 7.509, 0.05], [3.227, 3.894, 6.893], [3.872, 3.491, 3.25], [10.379, 2.809, 9.822], [9.669, 0.262, 6.307], [2.985, 7.562, 1.83], [2.908, 7.425, 9.182], [4.697, 5.488, 1.738], [8.129, 6.688, 10.499], [1.437, 2.359, 5.613], [1.75, 5.296, 2.094], [8.843, 0.632, 8.872], [1.434, 4.509, 10.364], [3.98, 9.878, 8.168], [4.753, 5.475, 9.11], [7.329, 1.335, 6.845], [6.68, 7.254, 4.88], [6.205, 3.326, 2.08], [5.405, 3.242, 8.233], [5.811, 4.997, 4.102], [6.842, 0.669, 1.909], [6.943, 9.572, 3.752]], "Sc": [[2.197, 6.731, 5.629], [9.302, 7.952, 0.536]], "Si": [[2.84, 0.125, 7.705], [8.432, 5.283, 9.828], [8.445, 0.242, 7.357], [4.542, 7.08, 1.55], [5.884, 4.78, 8.159], [6.862, 8.01, 3.459], [6.065, 1.068, 5.846], [5.585, 6.094, 5.285], [5.166, 4.35, 2.799], [1.286, 4.055, 1.169], [7.361, 0.287, 3.396], [3.268, 2.186, 2.504], [1.676, 3.761, 6.39], [9.932, 10.523, 4.794], [5.925, 1.927, 1.323], [0.302, 4.136, 9.218], [9.529, 3.013, 0.434], [4.173, 2.699, 7.377], [1.62, 6.873, 2.328], [4.481, 7.028, 9.353], [1.897, 0.963, 4.947]], "Ta": [[7.827, 0.453, 10.481], [1.359, 8.406, 8.696], [5.879, 9.502, 7.902], [9.957, 7.304, 3.779]]}}, "structure_relaxed_by_dft": {"cubic_cell_side_angstrom": 10.774, "positions_angstrom": {"O": [[5.303, 10.464, 6.27], [0.235, 8.204, 9.763], [3.47, 1.536, 8.222], [8.326, 4.054, 0.118], [4.768, 2.21, 6.005], [1.48, 10.462, 8.599], [1.502, 5.183, 5.64], [6.308, 1.235, 4.254], [6.208, 10.28, 9.434], [4.131, 6.684, 5.273], [5.473, 7.669, 8.238], [9.866, 9.029, 4.697], [1.309, 7.331, 3.784], [10.068, 5.307, 9.327], [0.8, 3.796, 7.776], [0.072, 7.276, 1.743], [5.922, 5.319, 6.661], [2.056, 2.63, 1.644], [8.255, 7.598, 2.744], [2.457, 0.164, 6.172], [8.951, 1.5, 0.721], [1.341, 7.981, 7.017], [8.816, 0.502, 3.751], [8.395, 9.583, 0.396], [7.595, 9.568, 7.261], [6.372, 1.788, 10.592], [4.355, 1.458, 1.6], [5.523, 7.77, 2.588], [2.878, 1.122, 3.736], [9.67, 6.103, 4.727], [0.549, 0.422, 4.374], [10.476, 3.622, 1.486], [7.563, 4.929, 8.566], [4.993, 7.485, 0.078], [3.252, 3.946, 7.13], [3.895, 3.473, 3.275], [10.336, 2.759, 9.784], [9.618, 0.287, 6.334], [2.969, 7.468, 1.731], [2.996, 7.226, 9.228], [4.701, 5.441, 1.746], [8.186, 6.689, 10.464], [1.558, 2.55, 5.589], [1.696, 5.224, 2.11], [8.67, 0.598, 8.825], [1.504, 4.33, 10.403], [3.707, 9.624, 8.135], [4.991, 5.409, 9.215], [7.25, 1.341, 6.71], [6.681, 7.233, 4.92], [6.197, 3.278, 2.058], [5.557, 3.202, 8.229], [5.868, 4.965, 4.088], [6.821, 0.594, 1.882], [6.9, 9.543, 3.821]], "Sc": [[2.233, 6.913, 5.556], [9.477, 7.959, 0.271]], "Si": [[2.787, 0.153, 7.755], [8.504, 5.269, 9.821], [8.323, 0.255, 7.282], [4.548, 7.034, 1.554], [6.034, 4.745, 8.156], [6.842, 7.978, 3.493], [5.916, 1.114, 5.805], [5.604, 6.052, 5.273], [5.19, 4.313, 2.806], [1.262, 3.956, 1.206], [7.262, 0.257, 3.407], [3.274, 2.158, 2.578], [1.756, 3.881, 6.486], [9.89, 10.647, 4.795], [5.887, 1.869, 1.331], [0.347, 4.071, 9.264], [9.484, 2.959, 0.384], [4.246, 2.731, 7.442], [1.586, 6.818, 2.252], [4.579, 6.94, 9.395], [1.872, 1.094, 4.993]], "Ta": [[7.758, 0.388, 10.464], [1.682, 8.533, 8.703], [5.764, 9.471, 7.871], [9.963, 7.436, 3.697]]}}, "run_times": ["a learned potential's quench at 7 K/ps in LAMMPS, 4 melts to a run, 4 runs (398 to 400 atoms): 3,326 to 3,943 s each on 4 vCPUs (AMD EPYC).", "a learned potential's quench of 6 small cells in LAMMPS (79 atoms): 227 s on 4 vCPUs (AMD EPYC).", "r²SCAN relaxation, 6 runs (79 to 83 atoms): 29 to 148 s each on 16 vCPUs (Intel Xeon).", "r²SCAN single point, 6 runs (79 to 83 atoms): 8 to 18 s each on 16 vCPUs (Intel Xeon).", "HSE06 single point, 6 runs (79 to 83 atoms): 24 to 34 s each on 16 vCPUs (Intel Xeon)."]}